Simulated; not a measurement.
{"material": "amorphous Si₈₀La₈Mg₆Ti₆ oxide", "family": "silicate, aluminate and oxynitride glasses", "design": {"Al": 0, "Mg": 6, "Sr": 0, "La": 8, "Y": 0, "Sc": 0, "Ta": 0, "Ti": 6, "nitrogen": 0}, "nominal_atomic_percent": {"Si": 27.59, "La": 2.76, "Mg": 2.07, "Ti": 2.07, "O": 65.52}, "method": "One small cell of this glass, which a learned potential quenched from the melt. r²SCAN in the DFT code relaxed the atoms without spin, in a cell whose volume the potential had set, and HSE06 was run on the result. A gap lies between a cell's highest filled and lowest empty levels at Γ, so tail and defect states count. The formation energy is from the elements' crystals and O₂ and N₂ molecules, with no correction. The quench is many orders of magnitude faster than any real melt's, and the glass has no hydrogen or pores, so a deposited film may be denser or lighter. This composition may crystallise or unmix when it is really melted.", "check_against_measurements": "None of these values has been checked against measurements.", "atoms_in_the_cell": {"La": 2, "Mg": 2, "O": 51, "Si": 22, "Ti": 1}, "shows_crystalline_order": false, "formation_energy_ev_per_atom": -2.939, "r2scan_gap_ev": 3.351, "hse06_gap_ev": 4.653, "relaxation": {"converged": true, "steps": 7, "energy_change_ev": -0.13, "largest_force_left_ev_per_angstrom": 0.041}, "structure_from_the_learned_potential": {"cubic_cell_side_angstrom": 10.584, "positions_angstrom": {"La": [[9.568, 4.087, 9.324], [3.073, 8.151, 3.15]], "Mg": [[7.266, 6.409, 9.318], [10.395, 7.103, 3.395]], "O": [[6.154, 2.058, 9.389], [5.662, 3.185, 7.074], [9.889, 2.326, 1.692], [8.208, 3.344, 5.073], [1.804, 2.991, 1.908], [6.848, 8.807, 1.181], [4.236, 3.797, 5.058], [3.742, 6.291, 4.139], [1.786, 0.71, 5.115], [5.873, 0.812, 1.179], [1.806, 2.882, 9.781], [9.884, 1.595, 5.742], [6.505, 3.427, 0.873], [0.7, 7.511, 7.462], [8.673, 5.988, 4.635], [1.329, 6.753, 2.116], [9.03, 7.468, 2.106], [6.11, 5.712, 5.234], [4.203, 9.923, 4.504], [3.429, 8.6, 0.934], [0.075, 9.843, 6.504], [2.583, 9.279, 6.439], [5.4, 4.704, 2.856], [5.319, 9.537, 6.872], [10.114, 0.835, 10.065], [6.33, 7.841, 8.639], [4.07, 2.587, 0.5], [8.012, 4.419, 2.665], [10.397, 8.823, 9.603], [0.126, 4.73, 0.986], [1.209, 1.458, 7.585], [3.084, 3.365, 7.462], [4.035, 1.302, 6.186], [1.069, 6.551, 9.937], [0.97, 7.948, 4.765], [9.265, 6.437, 8.996], [8.132, 2.472, 7.583], [2.095, 10.123, 9.841], [2.727, 4.965, 0.579], [6.566, 10.131, 3.436], [4.8, 10.027, 9.515], [6.966, 6.075, 0.937], [6.662, 7.156, 3.211], [0.51, 3.978, 7.827], [8.343, 0.331, 1.607], [0.367, 10.255, 1.344], [3.655, 8.112, 8.766], [7.304, 0.786, 5.715], [10.376, 4.169, 3.566], [7.246, 4.472, 8.877], [7.26, 8.253, 5.436]], "Si": [[1.082, 8.568, 6.269], [6.86, 10.308, 1.87], [3.219, 10.582, 5.614], [5.136, 8.834, 8.353], [9.768, 0.813, 1.12], [0.581, 0.776, 6.241], [7.477, 7.451, 1.832], [5.626, 2.159, 0.341], [4.225, 2.901, 6.409], [3.459, 9.183, 10.026], [0.03, 7.349, 8.942], [6.644, 4.676, 1.853], [0.553, 10.085, 10.255], [2.66, 3.328, 0.528], [1.374, 5.879, 0.781], [8.806, 4.421, 4.054], [0.283, 3.529, 2.134], [7.189, 6.82, 4.717], [1.685, 2.926, 8.124], [4.826, 5.144, 4.341], [8.342, 1.998, 6.004], [6.725, 3.069, 8.254]], "Ti": [[6.284, 9.872, 5.283]]}}, "structure_relaxed_by_dft": {"cubic_cell_side_angstrom": 10.584, "positions_angstrom": {"La": [[9.557, 4.049, 9.366], [3.09, 8.181, 3.146]], "Mg": [[7.27, 6.414, 9.277], [10.392, 7.204, 3.373]], "O": [[6.137, 2.077, 9.371], [5.634, 3.223, 7.062], [9.908, 2.289, 1.699], [8.2, 3.335, 5.062], [1.811, 2.961, 1.907], [6.845, 8.793, 1.154], [4.198, 3.803, 5.035], [3.786, 6.319, 4.113], [1.776, 0.698, 5.113], [5.899, 0.82, 1.178], [1.819, 2.899, 9.778], [9.883, 1.6, 5.768], [6.531, 3.422, 0.86], [0.702, 7.517, 7.478], [8.682, 5.997, 4.622], [1.322, 6.782, 2.111], [9.029, 7.462, 2.063], [6.13, 5.653, 5.186], [4.235, 9.952, 4.553], [3.458, 8.676, 0.961], [0.074, 9.852, 6.556], [2.58, 9.293, 6.447], [5.361, 4.678, 2.809], [5.367, 9.577, 6.915], [10.116, 0.803, 10.09], [6.388, 7.904, 8.673], [4.082, 2.598, 0.489], [7.991, 4.43, 2.668], [10.39, 8.781, 9.643], [0.14, 4.704, 1.001], [1.253, 1.452, 7.578], [3.055, 3.421, 7.443], [4.003, 1.328, 6.214], [1.075, 6.52, 9.939], [0.946, 8.0, 4.78], [9.274, 6.41, 8.997], [8.096, 2.466, 7.567], [2.088, 10.119, 9.826], [2.724, 4.968, 0.61], [6.558, 10.071, 3.414], [4.818, 10.067, 9.544], [6.967, 6.071, 0.896], [6.669, 7.103, 3.174], [0.454, 3.922, 7.834], [8.362, 0.286, 1.628], [0.372, 10.21, 1.364], [3.71, 8.14, 8.806], [7.292, 0.797, 5.672], [10.36, 4.121, 3.568], [7.242, 4.474, 8.861], [7.186, 8.226, 5.423]], "Si": [[1.084, 8.582, 6.291], [6.863, 10.279, 1.859], [3.213, 0.012, 5.641], [5.181, 8.876, 8.395], [9.782, 0.769, 1.14], [0.587, 0.77, 6.251], [7.479, 7.441, 1.803], [5.64, 2.162, 0.33], [4.195, 2.926, 6.4], [3.478, 9.223, 10.041], [0.036, 7.325, 8.955], [6.635, 4.693, 1.831], [0.556, 10.054, 10.276], [2.666, 3.337, 0.533], [1.369, 5.878, 0.798], [8.8, 4.429, 4.053], [0.293, 3.503, 2.139], [7.17, 6.8, 4.691], [1.681, 2.927, 8.122], [4.82, 5.133, 4.305], [8.329, 1.984, 5.994], [6.702, 3.087, 8.234]], "Ti": [[6.23, 9.872, 5.279]]}}, "run_times": ["a learned potential's quench at 7 K/ps in LAMMPS, 4 melts to a run, 4 runs (400 to 401 atoms): 3,210 to 4,188 s each on 4 vCPUs (AMD EPYC).", "a learned potential's quench of 6 small cells in LAMMPS (81 atoms): 187 s on 4 vCPUs (AMD EPYC).", "r²SCAN relaxation, 6 runs (78 to 81 atoms): 29 to 46 s each on 16 vCPUs (AMD EPYC).", "r²SCAN single point, 6 runs (78 to 81 atoms): 6 to 12 s each on 16 vCPUs (AMD EPYC, Intel Xeon).", "HSE06 single point, 6 runs (78 to 81 atoms): 11 to 19 s each on 16 vCPUs (AMD EPYC)."]}